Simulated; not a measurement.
{"formula": "Sr2BeSi2O7", "space_group": "P-42_1m", "property": "Bader charges", "method": {"name": "r²SCAN, with Bader's analysis of the density", "program": "our DFT code", "known_error": "In our tests on over 100 crystals, our DFT code's and VASP's mean charges of an element differed by 0.01 e in the median, and by about 0.3 e at most, in perchlorates, where our DFT code's match a calculation with all the electrons."}, "notes": ["Sites are numbered by element in the order of the structure's list, and are given only where an element's atoms differ by 0.05 e or more.", "A Bader charge is not an oxidation state: in a salt it's usually smaller, and in an alloy it also counts how the atoms share the space.", "Our own script averages the atoms' charges, and gives any maximum of the density on a bond between two like atoms of a non-metal or metalloid to those atoms.", "The remaining notes are on the crystal's structure and ground state.", "The gap in r²SCAN is typically 20 to 30% too narrow, by our tests."], "values": {"mean_charges_e": {"Sr": 1.65, "Be": 1.77, "Si": 3.3, "O": -1.67}, "charges_of_unlike_sites_e": {"O1": -1.71, "O2": -1.63, "O3": -1.68}, "mean_basin_volumes_Å3": {"Sr": 16.4, "Be": 1.4, "Si": 2.9, "O": 15.7}}, "structure": {"cell": {"a": 7.578, "c": 5.228}, "sites": [["Sr", "4e", 0.1645, 0.6645, 0.4899], ["Be", "2a", 0, 0, 0], ["Si", "4e", 0.3545, 0.8545, 0.0353], ["O", "2c", 0, 0.5, 0.8488], ["O", "4e", 0.3603, 0.8603, 0.7293], ["O", "8f", 0.0827, 0.1694, 0.8319]], "relaxed_in": "r²SCAN", "starting_structure": "a guess, made by putting other elements into another crystal's structure, and relaxing or resizing it with learned potentials"}, "ground_state": {"method": "r²SCAN", "program": "our DFT code", "energy_above_hull_meV_per_atom": 2, "magnetic_order": "none"}, "run_times": {"this_property": ["Our DFT code, r²SCAN single point with Bader charges (24 atoms, 175 k-points): 69 s on 4 vCPUs (Intel Xeon)."]}}